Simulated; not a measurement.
{"property": "ideal tensile strength", "host": "CoAl", "host_structure": "B2", "load": "tension along [2 1 1]", "series": ["Ideal strengths of B2 CoAl", "The ideal strength of B2 crystals in tension along [2 1 1]"], "definition": "The crystal is stretched along [2 1 1], which is z, with its atoms and the other five stresses relaxed. The x axis is along [0 1 -1]. The ideal strength is the first peak of the true stress against the engineering strain, along a path that keeps the cell's periodicity and the symmetry that the load leaves. It is an upper bound for a crystal with no defects, and real ones usually fail far below it.", "method": "r²SCAN, PBEsol and RPBE each relaxed the crystal and followed its own path, in VASP 6.6.1 (a patched build), in a cell of 2 atoms with 6,750 k-points and Methfessel–Paxton smearing of 0.2 eV. All values are from plane waves to 600 eV and the PAW datasets Co_sv_GW and Al. Stresses were corrected for the basis's Pulay stress. An optimiser of ours relaxed whatever the load's symmetry leaves free, until what was left should change the stress by about 1% or 0.02 GPa, though a point, even the peak, can be some 6% high where the crystal is about to give way. The highest point was then nudged, within that symmetry, and relaxed again more tightly. A fall of under 2% or 0.12 GPa isn't counted as a peak. The peak is the highest calculated point, so its strain can be off by half a step, and its stress can be about 2% low. The runs had no spin. r²SCAN's path was tested near its highest stress, and further back if it was unstable there. The test took the phonons by finite displacements (Phonopy), at the 16 wavevectors of a supercell of 32 atoms with 168 k-points, and long waves in every direction from the elastic constants under that stress. It misses instabilities at other wavevectors, and any that has healed by that strain. Wavevectors are in the conventional cell's reciprocal vectors. There is no spin–orbit coupling, zero-point motion or temperature.", "known_errors": "On the cases calculated so far, the main method missed its check against published measurements, most of them taken from abstracts or at second hand: the limit in tension should be at least the strength of the best whiskers, nanowires and sheets, and was 2.4 times that at the median of 31 axes. But it was over 10% below in 5, mostly fcc metals along [1 1 0], whose measurements are themselves doubtful. Over all, the order was right in 84% of the pairs whose measurements differ by over 30%. In a sample of cases, a finer k-mesh with less smearing moved most peaks by under 1%, but several metals' by up to 7%. Where a curve pauses, the mesh can also decide whether that pause counts as the first peak, and so change the value severalfold. Single points in a second code, our DFT code, on the same structures gave most peak stresses within 2%, and all over 1 GPa within 6%. A metal's first slope is less certain than its peak. ", "doubts": ["Some of these results are doubtful; see the notes after them."], "peak_stress_GPa": {"r2SCAN": 27.7, "PBEsol": 23.6, "RPBE": 20.8}, "agreement": "The methods span 6.9 GPa, or 29% of their mean size.", "strain_at_the_peak_percent": {"r2SCAN": 17.5, "PBEsol": 22.5, "RPBE": 22.5}, "how_the_path_ends": {"r2SCAN, PBEsol and RPBE": "The stress passes through a smooth peak."}, "earlier_instability": "In r²SCAN no tested phonon or long wave is clearly unstable at a strain of 15.0%, where the stress is 97% of its highest.", "peak_stress_over_modulus_under_this_load_r2SCAN": 0.078, "unstrained_crystal": {"space_group": "Pm-3m (221)", "conventional_cell_to_which_the_indices_refer": {"r2SCAN": {"a_ang": 2.82}, "PBEsol": {"a_ang": 2.824}, "RPBE": {"a_ang": 2.873}}, "modulus_under_this_load_from_the_elastic_constants_r2SCAN_GPa": 355, "the_same_from_a_parabola_through_the_path's_first_three_points_r2SCAN_GPa": 352, "structure_r2SCAN": {"cell_ang": [[0.0, -1.628, 2.302], [1.994, 1.628, 1.151], [-1.994, 1.628, 1.151]], "atoms_ang": ["Co 0.000 0.000 0.000", "Al 0.000 0.814 2.302"]}}, "path_r2SCAN": {"columns": ["strain_percent", "stress_GPa", "energy_meV_per_atom", "volume_change_percent", "strain_along_x_percent", "strain_along_y_percent", "the_Co–Co_bond_that_stretches_most_ang"], "rows": ["0.0 | 0.0 | 0.0 | 0.0 | 0.0 | 0.0 | 2.82", "1.0 | 3.38 | 1.1 | 0.6 | -0.3 | -0.2 | 2.841", "2.5 | 7.89 | 6.9 | 1.5 | -0.7 | -0.3 | 2.874", "5.0 | 14.1 | 26.0 | 2.9 | -1.5 | -0.6 | 2.934", "7.5 | 18.8 | 54.1 | 4.2 | -2.3 | -0.8 | 2.998", "10.0 | 22.6 | 89.1 | 5.5 | -3.2 | -0.9 | 3.063", "12.5 | 25.2 | 129.0 | 6.8 | -4.1 | -1.0 | 3.13", "15.0 | 26.9 | 171.8 | 8.0 | -5.2 | -0.9 | 3.204", "17.5 | 27.7 | 216.3 | 8.9 | -6.5 | -0.9 | 3.276", "20.0 | 27.7 | 260.9 | 9.7 | -7.9 | -0.8 | 3.353", "22.5 | 27.1 | 304.1 | 10.3 | -9.4 | -0.6 | 3.433"]}, "tests_of_stability_r2SCAN": {"columns": ["strain_percent", "lowest_phonon", "stiffness_of_the_softest_long_wave_GPa"], "rows": ["15.0 | 2.88 THz at q = (0.5, 0, 0.5) | 22.3"]}, "path_PBEsol_strain_percent_and_stress_GPa": "0.0 -0.01; 1.0 2.95; 2.5 6.8; 5.0 12.1; 7.5 16.2; 10.0 19.4; 12.5 21.8; 15.0 22.6; 17.5 23.2; 20.0 23.6; 22.5 23.6; 23.8 23.4; 25.0 22.8", "path_RPBE_strain_percent_and_stress_GPa": "0.0 0.05; 1.0 2.58; 2.5 5.97; 5.0 10.6; 7.5 14.2; 10.0 17.1; 12.5 19.1; 15.0 20.1; 17.5 20.4; 20.0 20.7; 22.5 20.8; 23.8 20.6; 25.0 20.0", "at_the_highest_stress_r2SCAN": {"space_group": "C2/m (12)", "stresses_xx_yy_zz_yz_xz_xy_GPa_tension_positive": [-0.04, -0.01, 27.7, 0.03, 0.0, 0.0], "bonds_in_the_cell_with_their_lengths_unstrained_and_here_ang": ["1 Co–Co: 2.82 to 3.28", "1 Al–Al: 2.82 to 3.28", "2 Co–Al: 2.44 to 2.75", "4 Co–Al: 2.44 to 2.48", "2 Co–Al: 2.44 to 2.43", "2 Co–Co: 2.82 to 2.75", "2 Al–Al: 2.82 to 2.75"], "structure": {"cell_ang": [[0.0, -1.613, 2.851], [1.865, 1.613, 1.207], [-1.865, 1.613, 1.207]], "atoms_ang": ["Co 0.000 0.000 0.000", "Al 0.000 0.807 2.632"]}}, "notes_on_the_results": {"doubts": ["At the highest stress, r²SCAN has a state with moments of up to 0.41 μB that is 15.7 meV an atom lower. On the same structure its stress is about 28.7 GPa, against 27.7 without spin.", "That order isn't included."]}, "run_times": ["r²SCAN relaxation of the crystal, in VASP (2 atoms): 185 s on 16 vCPUs (Intel Xeon).", "r²SCAN relaxations along the path, in VASP, 2 runs (2 atoms): 767 to 1,215 s each on 16 vCPUs (AMD EPYC).", "r²SCAN single point at the peak, and a trial of moments, in VASP (2 atoms): 651 s on 16 vCPUs (AMD EPYC).", "r²SCAN phonons and stiffness of the unstrained crystal, in VASP (32 atoms): 1,684 s on 32 vCPUs (AMD EPYC).", "r²SCAN phonons and stiffness of the strained crystal, in VASP (32 atoms): 7,256 s on 32 vCPUs (AMD EPYC).", "PBEsol relaxation of the crystal, in VASP (2 atoms): 27 s on 16 vCPUs (Intel Xeon).", "PBEsol relaxations along the path, in VASP (2 atoms): 1,132 s on 16 vCPUs (AMD EPYC).", "RPBE relaxation of the crystal, in VASP (2 atoms): 32 s on 16 vCPUs (Intel Xeon).", "RPBE relaxations along the path, in VASP, 2 runs (2 atoms): 251 to 1,217 s each on 16 vCPUs (AMD EPYC)."]}